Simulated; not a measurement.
{"series": "Adsorption of the carboxylic acids, RCOOH, on hydroxylated anatase TiO₂(001), with 4.7 terminal OH per nm²", "what_changes": "the group R", "about": "These values are gathered from the members' own records, and the series may have further members that aren't given here. A pair of members is compared in the methods that have both. The methods disagree on it if two put it in opposite orders, each by more than any stated margin, and it's otherwise too close to tell if one is within that margin. Signs are counted likewise. A percentage is null where the mean size is within the margin. Agreement between methods doesn't show that they're right.", "quantities": [{"quantity": "adsorption energy, in eV", "methods_and_checks": ["Plane-wave PAW DFT, with one adsorbate in a periodic slab's cell. A learned potential proposed the poses, r²SCAN+rVV10 relaxed the best, and the other functionals took its lowest structure, which they relaxed again on metals and left as it was elsewhere, so another form may be lower in them. Each value is for the lowest structure found in which the adsorbate stays whole, counted from the clean slab and the free adsorbate, and is negative for binding. A member that reacted in every start, or in effect in its lowest structure, is missing. Reactions weren't searched for and no barrier was calculated, so a member with no remark on a lower product may be only metastable too. Members can also differ in their cell, as each one's coverage shows, and unlike surfaces in their slab's thickness and in how fully they're ended."], "members": [{"member": "HCOOH", "note": "0.8 per nm²; hydrogen-bonded; its class is unchecked against measurements", "r²SCAN+rVV10": -0.89, "rev-vdW-DF2": -0.8, "RPBE-D3": -0.69, "HSE06-D3": -0.89, "ωB97M-V": -0.78}, {"member": "AcOH", "note": "0.8 per nm²; hydrogen-bonded; its class is unchecked against measurements", "r²SCAN+rVV10": -0.98, "rev-vdW-DF2": -0.88, "RPBE-D3": -0.77, "HSE06-D3": -0.97, "ωB97M-V": -0.86}, {"member": "EtCOOH", "note": "0.8 per nm²; O bonded to the surface's Ti at 2.01 Å, hydrogen-bonded; its class is unchecked against measurements", "r²SCAN+rVV10": -0.94, "rev-vdW-DF2": -0.7, "RPBE-D3": -0.57, "HSE06-D3": -0.82, "ωB97M-V": -0.89}, {"member": "tBuCOOH", "note": "0.8 per nm²; hydrogen-bonded; its class is unchecked against measurements", "r²SCAN+rVV10": -1.07, "rev-vdW-DF2": -0.94, "RPBE-D3": -0.86, "HSE06-D3": -1.07, "ωB97M-V": -0.97}, {"member": "CF3COOH", "note": "0.8 per nm²; hydrogen-bonded; its class is unchecked against measurements", "r²SCAN+rVV10": -0.97, "rev-vdW-DF2": -0.83, "RPBE-D3": -0.71, "HSE06-D3": -0.92, "ωB97M-V": -0.86}], "agreement": {"margin": 0.05, "all methods": {"on_each_member's_sign": {"agree": 5, "disagree": 0}, "on_each_pair's_order": {"agree": 5, "disagree": 1, "too_close_to_tell": 4}}, "rev-vdW-DF2 against r²SCAN+rVV10": {"on_each_member's_sign": {"agree": 5, "disagree": 0}, "on_each_pair's_order": {"agree": 5, "disagree": 0, "too_close_to_tell": 5}, "mean_difference": 0.14, "mean_absolute_difference_as_percent_of_the_mean_size": 14.4, "mean_absolute_difference_in_changes_between_members_as_percent_of_their_mean_size": 85.0}, "RPBE-D3 against r²SCAN+rVV10": {"on_each_member's_sign": {"agree": 5, "disagree": 0}, "on_each_pair's_order": {"agree": 5, "disagree": 0, "too_close_to_tell": 5}, "mean_difference": 0.25, "mean_absolute_difference_as_percent_of_the_mean_size": 25.8, "mean_absolute_difference_in_changes_between_members_as_percent_of_their_mean_size": 97.5}, "HSE06-D3 against r²SCAN+rVV10": {"on_each_member's_sign": {"agree": 5, "disagree": 0}, "on_each_pair's_order": {"agree": 5, "disagree": 0, "too_close_to_tell": 5}, "mean_difference": 0.036, "mean_absolute_difference_as_percent_of_the_mean_size": 3.7, "mean_absolute_difference_in_changes_between_members_as_percent_of_their_mean_size": 72.5}, "ωB97M-V against r²SCAN+rVV10": {"on_each_member's_sign": {"agree": 5, "disagree": 0}, "on_each_pair's_order": {"agree": 6, "disagree": 0, "too_close_to_tell": 4}, "mean_difference": 0.098, "mean_absolute_difference_as_percent_of_the_mean_size": 10.1, "mean_absolute_difference_in_changes_between_members_as_percent_of_their_mean_size": 37.5}}}]}